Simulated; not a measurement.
{"material": "Fm-3m PbSe(110) on F-43m InAs(110)", "family": "junctions of semiconductors and insulators", "design": {"substrate": "InAs", "film": "PbSe", "fit": 1}, "method": "One abrupt interface between two stoichiometric slabs in vacuum, at 0 K, with the film strained to the substrate. Indices are on the axes of each space group's standard setting. Each crystal was relaxed beforehand in r²SCAN+rVV10 in VASP. The learned potential PET-MAD ranked its faces and endings, and with D3 chose the arrangement, and but for magnetic metals and some other magnets set the film's thinning and inner displacements and each slab's far face, which DFT holds as they are. r²SCAN+rVV10 in our DFT code (PAW, 480 eV, dipole correction) relaxed up to 6 Å on each side of the interface, and the same atoms of each slab alone, for up to three pairs of endings. The values are those of the pair with the highest work of separation less the cost of its two cuts, which is the potential's less what the bare slabs gain in DFT. Band edges are those of the unstrained bulk crystals in HSE06, plus any spin–orbit shift, lined up by the atoms' potentials in each slab's middle, and followed to the interface along any field there. The spin–orbit shifts of InAs and PbSe are HSE06's own, on that build. They're how far the whole zone's edges move, against the mean potential, when the coupling is turned on.", "check_against_measurements": {"summary": "The valence offsets were compared with published measurements on 103 pairs, whatever face was measured, and the conduction offsets on 40, many of them derived from measured gaps. They were 0.91 and 0.93 eV off (root mean square). Half of the valence offsets were within 0.38 eV, but 19 missed by over 1 eV, and the worst by 3.9 eV. Sorted afterwards, those with a face that is said to be made neutral by a partly filled plane, or with a warning of a field, did no better than predicting no change, and those with a gap of over 6 eV were about 1.2 eV off. The work and the dipole are unchecked. About a fifth of the library was added after this comparison: most of its magnets, ordered alloys and semimetals, every crystal of over 24 atoms, and those with Pr, Nd or a noble gas.", "properties": {"valence offset": {"bar": "missed, with a mean error in a change of 0.92 eV, against a bar of 0.35 and 1.76 for predicting no change", "least_change_taken_as_resolved": "0.95 eV"}, "conduction offset": {"bar": "missed, with a mean error in a change of 0.70 eV, against a bar of 0.35 and 1.42 for predicting no change", "least_change_taken_as_resolved": "0.95 eV"}}}, "known_limit": "Our DFT code often warns that a k-mesh, which is shifted off Γ, lacks the crystal's symmetry. For 107 bulk crystals with that warning, the HSE06 gaps were within 0.1 eV of VASP's. Its effect on the slabs is untested.", "warnings": ["Nothing tests how far the two crystals would react in time, or whether this interface could be grown. Other faces, endings or oxygen contents can give very different values."], "caution": "Some of these results are doubtful; see the notes after them.", "substrate": {"formula": "InAs", "space_group": "F-43m", "lattice_lengths_A": [6.088, 6.088, 6.088], "face": "(110)", "cells_in_the_ending": 1, "outer_planes_before_relaxing": "InAs, InAs at 2.2 Å", "on_the_relaxed_bare_face": "each element's outermost atom lies at a depth of 0.0 Å for As and 0.7 Å for In", "hse06_gap_eV": 0.27, "r2scan_rvv10_gap_without_spin_orbit_coupling_eV": 0.12, "spin_orbit_coupling_included": true, "bare_ionisation_energy_eV": 5.11, "bare_electron_affinity_eV": 4.84}, "film": {"formula": "PbSe", "space_group": "Fm-3m", "lattice_lengths_A": [6.145, 6.145, 6.145], "face": "(110)", "cells_in_the_ending": 1, "outer_planes_before_relaxing": "PbSe, PbSe at 2.2 Å", "on_the_relaxed_bare_face": "each element's outermost atom lies at a depth of 0.0 Å for Se and 0.1 Å for Pb", "note": "The lattice lengths are the unstrained crystal's, and the bare levels the strained film's.", "hse06_gap_eV": 0.15, "r2scan_rvv10_gap_without_spin_orbit_coupling_eV": 0.57, "spin_orbit_coupling_included": true, "bare_ionisation_energy_eV": 4.68, "bare_electron_affinity_eV": 4.53}, "fit": "1 cell of PbSe(110) on 1 of InAs(110), with [1-10] along [1-10], in 26.2 Å² and 44 atoms; the film is strained by −0.9% and −0.9% in the plane and +1.0% along its normal", "values": {"valence_offset_eV": 0.1, "conduction_offset_eV": -0.02, "work_of_separation_J_per_m2": 0.92, "shortest_distance_across_A": 2.71, "interface_dipole_eV": -0.33, "alignment": "between types I and II, as the two conduction edges are nearly level"}, "standard_errors": {"valence_offset_eV": 0.2, "conduction_offset_eV": 0.2, "interface_dipole_eV": 0.2}, "definitions": {"valence_offset_eV": "The film's valence edge less the substrate's.", "conduction_offset_eV": "The film's conduction edge less the substrate's.", "work_of_separation_J_per_m2": "The energy to part the interface into two relaxed slabs, with the film still strained.", "shortest_distance_across_A": "The shortest distance between an atom of the substrate and one of the film.", "interface_dipole_eV": "How far joining raises the film's levels against the substrate's, from where a common vacuum level puts them.", "standard_errors": "Rough allowances for tied endings, a field in a slab, charge in r²SCAN's bands or a semimetal's gap on the k-mesh. They aren't statistical, and leave out the method's own error."}, "search": ["the learned potential PET-MAD, with D3's dispersion, relaxed 32 placings, and has a work of separation of 0.88 J/m² for this one", "InAs ends, before relaxing and in one cell of its face, in InAs, InAs at 2.2 Å", "PbSe ends, before relaxing and in one cell of its face, in PbSe, PbSe at 2.2 Å"], "other_endings": [], "bonding": "shortest distance across 2.71 Å (Se–In, the film's atom first); contacts within 1.17 times their covalent radii and 0.7 Å of both atoms' shortest: Se–In 3.8 per nm² at 2.71 Å", "structure": {"cell_A": [[4.305, 0.0, 0.0], [0.0, 6.088, 0.0], [0.0, 0.0, 60.48]], "symbols": "In As In As In As In As In As In As In As In As In As In As In As Pb Se Pb Se Pb Se Pb Se Pb Se Pb Se Pb Se Pb Se Pb Se Pb Se Pb Se", "substrate_atoms": 22, "positions_from_the_learned_potential_A": [[0.0, 0.43, 8.04], [2.16, 1.72, 7.3], [2.16, 3.03, 9.61], [0.01, 4.55, 9.74], [0.0, 0.02, 11.89], [2.16, 1.55, 11.83], [2.15, 3.04, 14.01], [0.0, 4.57, 14.01], [4.3, 6.09, 16.16], [2.15, 1.52, 16.16], [2.15, 3.04, 18.31], [4.3, 4.57, 18.31], [0.0, 0.0, 20.46], [2.15, 1.52, 20.46], [2.15, 3.04, 22.62], [0.0, 4.57, 22.62], [4.3, 0.02, 24.74], [2.15, 1.53, 24.78], [2.15, 3.02, 26.95], [4.3, 4.53, 26.87], [4.3, 0.1, 28.85], [2.15, 1.66, 29.18], [4.3, 2.45, 53.15], [4.29, 5.24, 53.18], [2.14, 5.32, 51.22], [2.14, 2.26, 51.2], [4.29, 2.29, 48.81], [4.3, 5.3, 48.8], [2.14, 5.31, 46.71], [2.14, 2.27, 46.71], [4.3, 2.27, 44.51], [4.3, 5.31, 44.51], [2.14, 5.31, 42.32], [2.14, 2.27, 42.32], [4.3, 2.27, 40.12], [4.3, 5.31, 40.12], [2.14, 5.31, 37.93], [2.14, 2.27, 37.93], [4.29, 2.27, 35.75], [4.3, 5.31, 35.76], [2.14, 5.33, 33.47], [2.14, 2.26, 33.57], [4.28, 2.33, 31.42], [4.29, 5.19, 31.39]], "relaxed_positions_A": [[0.0, 0.43, 8.04], [2.16, 1.72, 7.3], [2.16, 3.03, 9.61], [0.01, 4.55, 9.74], [0.0, 0.02, 11.89], [2.16, 1.55, 11.83], [2.15, 3.04, 14.01], [0.0, 4.57, 14.01], [4.3, 6.09, 16.16], [2.15, 1.52, 16.16], [2.15, 3.04, 18.31], [4.3, 4.57, 18.31], [0.0, 0.0, 20.46], [2.15, 1.52, 20.46], [2.15, 3.04, 22.62], [0.0, 4.57, 22.62], [4.3, 0.01, 24.75], [2.15, 1.53, 24.78], [2.15, 3.01, 26.96], [4.3, 4.53, 26.86], [4.3, 0.09, 28.87], [2.15, 1.64, 29.19], [4.3, 2.44, 53.17], [4.29, 5.23, 53.19], [2.14, 5.32, 51.23], [2.14, 2.25, 51.22], [4.29, 2.29, 48.82], [4.3, 5.29, 48.81], [2.14, 5.31, 46.72], [2.14, 2.26, 46.72], [4.3, 2.26, 44.53], [4.3, 5.31, 44.53], [2.14, 5.31, 42.33], [2.14, 2.26, 42.33], [4.3, 2.26, 40.14], [4.3, 5.31, 40.14], [2.14, 5.31, 37.95], [2.14, 2.26, 37.95], [4.29, 2.29, 35.79], [4.3, 5.3, 35.77], [2.14, 5.36, 33.52], [2.14, 2.27, 33.58], [4.29, 2.34, 31.46], [4.3, 5.24, 31.41]], "largest_force_eV_per_A": 0.052}, "notes_on_the_results": {"warnings": ["Spin–orbit coupling may close or invert PbSe's gap, so its edges may be out by a few tenths of an eV.", "In r²SCAN's narrower gaps the two crystals' bands overlap, so charge that passes between them may make the offsets too small.", "The comparison with measurements had no search of the whole zone, and took every spin–orbit shift from r²SCAN, so it doesn't test how the edges of InAs and PbSe are found here."]}, "run_times": ["structure search with the learned potential PET-MAD and D3 (44 atoms): 84 s on 16 vCPUs (AMD EPYC).", "r²SCAN+rVV10 potentials and edges of a bulk crystal in our DFT code, 2 runs (2 atoms): 4 s each on 16 vCPUs (AMD EPYC).", "HSE06 band edges of a bulk crystal in our DFT code, 2 runs (2 atoms): 6 s each on 16 vCPUs (AMD EPYC).", "r²SCAN+rVV10 relaxation of a slab in our DFT code, 3 runs (22 to 44 atoms): 32 to 107 s each on 16 vCPUs (AMD EPYC).", "r²SCAN+rVV10 single point of a slab in our DFT code, 3 runs (22 to 44 atoms): 15 to 51 s each on 16 vCPUs (AMD EPYC).", "HSE06 band edges of InAs, at listed points and over the zone, in our DFT code (2 atoms): 9 s on 16 vCPUs (AMD EPYC).", "HSE06 band edges of InAs over the zone, without and with spin–orbit coupling, each started from r²SCAN, in our DFT code (2 atoms): 99 s on 16 vCPUs (Intel Xeon).", "HSE06 band edges of PbSe, at listed points and over the zone, in our DFT code (2 atoms): 9 s on 16 vCPUs (Intel Xeon).", "HSE06 band edges of PbSe over the zone, without and with spin–orbit coupling, each started from r²SCAN, in our DFT code (2 atoms): 41 s on 16 vCPUs (Intel Xeon)."]}